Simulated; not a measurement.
{"series": "Grain boundaries in RuAl (CsCl type): the misorientation of the (310) twin, on other planes through [001]", "what_changes": "the plane's inclination to (310)", "about": "These values are gathered from the members' own records, and the series may have further members that aren't given here. A pair of members is compared in the methods that have both. The methods disagree on it if two put it in opposite orders, each by more than any stated margin, and it's otherwise too close to tell if one is within that margin. Signs are counted likewise. A percentage is null where the mean size is within the margin. Agreement between methods doesn't show that they're right.", "quantities": [{"quantity": "the boundary's energy, in J/m²", "methods_and_checks": ["DFT at 0 K in the DFT code, on the lowest form that a search with potentials found, but for any that was set aside. r²SCAN relaxed it, and PBEsol and RPBE are single points, scaled to their own bulk volumes. The boundary has the crystal's own composition. The parted faces keep the boundary's repeat, with no larger reconstruction, and may keep part of the boundary. A larger repeat or a further search may find a weaker cut. Our energies of conducting compounds' boundaries have no lab check, as we found no usable measurement."], "members": [{"member": "0.0°, Σ5 (310)[001] symmetric tilt boundary", "r²SCAN": 1.424, "PBEsol": 1.48, "RPBE": 1.311}, {"member": "18.4°, Σ5 (430)/(100)[001] asymmetric tilt boundary", "note": "The grains are distorted even in their middles (an atom's neighbours lie up to 0.14 Å from their places), so the two boundaries interact. ", "r²SCAN": 1.413, "PBEsol": 1.436, "RPBE": 1.27}, {"member": "45.0°, Σ5 (210)[001] symmetric tilt boundary", "r²SCAN": 1.198, "PBEsol": 1.248, "RPBE": 1.104}], "agreement": {"margin": 0.02, "all methods": {"on_each_member's_sign": {"agree": 3, "disagree": 0}, "on_each_pair's_order": {"agree": 2, "disagree": 0, "too_close_to_tell": 1}}, "PBEsol against r²SCAN": {"on_each_member's_sign": {"agree": 3, "disagree": 0}, "on_each_pair's_order": {"agree": 2, "disagree": 0, "too_close_to_tell": 1}, "mean_difference": 0.043, "mean_absolute_difference_as_percent_of_the_mean_size": 3.2, "mean_absolute_difference_in_changes_between_members_as_percent_of_their_mean_size": 14.6}, "RPBE against r²SCAN": {"on_each_member's_sign": {"agree": 3, "disagree": 0}, "on_each_pair's_order": {"agree": 2, "disagree": 0, "too_close_to_tell": 1}, "mean_difference": -0.117, "mean_absolute_difference_as_percent_of_the_mean_size": 8.7, "mean_absolute_difference_in_changes_between_members_as_percent_of_their_mean_size": 21.7}}}, {"quantity": "the work of separation, in J/m²", "methods_and_checks": ["DFT at 0 K in the DFT code, on the lowest form that a search with potentials found, but for any that was set aside. r²SCAN relaxed it, and PBEsol and RPBE are single points, scaled to their own bulk volumes. The boundary has the crystal's own composition. The parted faces keep the boundary's repeat, with no larger reconstruction, and may keep part of the boundary. A larger repeat or a further search may find a weaker cut. Our energies of conducting compounds' boundaries have no lab check, as we found no usable measurement."], "members": [{"member": "0.0°, Σ5 (310)[001] symmetric tilt boundary", "r²SCAN": 3.66, "PBEsol": 3.85, "RPBE": 3.11}, {"member": "18.4°, Σ5 (430)/(100)[001] asymmetric tilt boundary", "note": "The grains are distorted even in their middles (an atom's neighbours lie up to 0.14 Å from their places), so the two boundaries interact. ", "r²SCAN": 3.55, "PBEsol": 3.8, "RPBE": 3.07}, {"member": "45.0°, Σ5 (210)[001] symmetric tilt boundary", "r²SCAN": 3.83, "PBEsol": 3.96, "RPBE": 3.23}], "agreement": {"margin": 0.04, "all methods": {"on_each_member's_sign": {"agree": 3, "disagree": 0}, "on_each_pair's_order": {"agree": 2, "disagree": 0, "too_close_to_tell": 1}}, "PBEsol against r²SCAN": {"on_each_member's_sign": {"agree": 3, "disagree": 0}, "on_each_pair's_order": {"agree": 3, "disagree": 0}, "mean_difference": 0.19, "mean_absolute_difference_as_percent_of_the_mean_size": 5.2, "mean_absolute_difference_in_changes_between_members_as_percent_of_their_mean_size": 42.9}, "RPBE against r²SCAN": {"on_each_member's_sign": {"agree": 3, "disagree": 0}, "on_each_pair's_order": {"agree": 2, "disagree": 0, "too_close_to_tell": 1}, "mean_difference": -0.543, "mean_absolute_difference_as_percent_of_the_mean_size": 14.8, "mean_absolute_difference_in_changes_between_members_as_percent_of_their_mean_size": 42.9}}}, {"quantity": "the excess volume, in Å³/Å²", "methods_and_checks": ["DFT at 0 K in the DFT code, on the lowest form that a search with potentials found, but for any that was set aside. r²SCAN relaxed it, and PBEsol and RPBE are single points, scaled to their own bulk volumes. The boundary has the crystal's own composition. The parted faces keep the boundary's repeat, with no larger reconstruction, and may keep part of the boundary. A larger repeat or a further search may find a weaker cut. Our energies of conducting compounds' boundaries have no lab check, as we found no usable measurement."], "members": [{"member": "0.0°, Σ5 (310)[001] symmetric tilt boundary", "r²SCAN": 0.25}, {"member": "18.4°, Σ5 (430)/(100)[001] asymmetric tilt boundary", "note": "The grains are distorted even in their middles (an atom's neighbours lie up to 0.14 Å from their places), so the two boundaries interact. ", "r²SCAN": 0.27}, {"member": "45.0°, Σ5 (210)[001] symmetric tilt boundary", "r²SCAN": 0.22}]}]}